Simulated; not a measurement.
{"formula": "RaPuS3", "space_group": "Pnma", "property": "orbital make-up of the electronic states", "method": {"name": "r²SCAN+rVV10, with Löwdin's projections of the states", "program": "our DFT code", "known_error": "In our tests on 61 crystals, our DFT code and VASP agreed within 0.05 eV on a centre and 1 point on a share nine times in ten, but another choice of orbitals often changes a share by 10 to 60% of itself, and typically moves a centre by 0.1 eV, or by 0.3 for an early metal's d and 0.7 for a metal's p."}, "notes": ["Our DFT code projects the states on free atoms' orbitals, made orthogonal by Löwdin's method, and our own script averages over energy, so counts and shares are approximate.", "A shell's centre is the mean energy of the middle 80% of its filled states, over all its element's atoms, and its marks are the means around their 10% and 90% points. Its count includes its share of the bonds, so a formally empty shell has one too.", "Energies are from the valence-band top, and states are counted down to −12 eV, or −17 for Pu 6d and S 3p. A shell may have gaps between its marks, so its centre is a mean and needn't be a level. Weight in a distant band can pull a mark far out, and the centre too.", "In reality the 5f states of Pu are much changed by spin–orbit coupling and by correlation, which are left out, so their figures are only a rough guide.", "The shares of the highest filled and the lowest empty state are means over any states that are degenerate with them. Those within 0.3 eV can differ, since a flatter band nearby can outweigh that state.", "The rest of the states lies in shells that aren't named, such as most elements' outer s, or in no orbital, as between the atoms. Most metals' empty p shells aren't projected on, so their neighbours' counts and shares take in part of that weight.", "The empty d shell of Ra is projected on for the shares, and not for the counts.", "The d shells of Ra and Pu are wide enough to take in part of the neighbours' states, so their weight in the filled states can be too high.", "The remaining notes are on the crystal's structure and ground state.", "Nearly all the compounds of Ra from which the hull is built are copies of like elements' compounds, so a missing competing phase is likelier than usual.", "A partly filled 5f shell has several states in r²SCAN, and a calculation can end in one that is up to 0.1 eV per atom above the lowest, with another gap and another ranking of the magnetic orders.", "r²SCAN puts the filled 5f levels of plutonium too high and the empty ones too low, so the real gap may be much wider than r²SCAN's.", "r²SCAN+rVV10 can choose the wrong magnetic order, or give one to a crystal that really has none."], "caution": "The crystal's structure or ground state is in some doubt; see the notes after the results.", "structure": {"cell": {"a": 7.442, "b": 10.428, "c": 7.288}, "sites": [["Ra", "4c", 0.045, 0.25, 0.4907], ["Pu", "4a", 0, 0, 0], ["S", "4c", 0.4864, 0.25, 0.5674], ["S", "8d", 0.2083, 0.5337, 0.7088]], "relaxed_in": "r²SCAN+rVV10", "starting_structure": "a guess, made by putting other elements into another crystal's structure, with its cell estimated from like compounds, by learned potentials and a fit to DFT's volumes"}, "values": {"filled_shells": {"Pu 6d": {"electrons_per_atom": 2.5, "centre_eV": null, "lower_mark_eV": null, "upper_mark_eV": -1.6}, "Pu 5f": {"electrons_per_atom": 5.1, "centre_eV": -1.26, "lower_mark_eV": -2.3, "upper_mark_eV": -0.3}, "S 3p": {"electrons_per_atom": 4.7, "centre_eV": -1.85, "lower_mark_eV": -3.2, "upper_mark_eV": -0.6}}, "shares_within_0.3_eV_of_the_valence_band_top_percent": {"Pu 5f": 54, "S 3p": 40, "Ra 6d": 2, "Pu 6d": 1, "the rest": 3}, "shares_within_0.3_eV_of_the_conduction_band_bottom_percent": {"Pu 5f": 87, "S 3p": 9, "Pu 6d": 2, "Ra 6d": 1, "the rest": 2}, "shares_of_the_highest_filled_state_percent": {"Pu 5f": 64, "S 3p": 33, "Ra 6d": 1, "the rest": 2}, "shares_of_the_lowest_empty_state_percent": {"Pu 5f": 95, "S 3p": 2, "Ra 6d": 2, "the rest": 1}, "other_spins_edge_below_the_valence_band_top_eV": 0.43, "other_spins_edge_above_the_conduction_band_bottom_eV": 1.19, "top_and_bottom_have_opposite_spins": false}, "ground_state": {"method": "r²SCAN+rVV10", "program": "our DFT code", "energy_above_hull_meV_per_atom": 0, "magnetic_order": "ferromagnetic"}, "notes_on_the_results": {"notes": ["Part of Pu 6d lies far down, among the s bands, which pull its lower mark down to −11.9 eV, and can pull its centre too, which comes out at −4.56 eV, so neither is given as a value.", "The remaining notes are on the crystal's structure and ground state.", "The ground state's moments on plutonium are the spins alone, without the orbital moments that spin–orbit coupling brings. The real moments on plutonium, and their order, may be quite different, or they may vanish."]}, "run_times": {"this_property": ["Our DFT code, r²SCAN+rVV10 single point with density of states, 2 runs (20 atoms, 48 k-points, 384-point k-mesh for the density of states, spin-polarised): 4.6 to 6.3 min each on 16 vCPUs (Intel Xeon).", "Of these, the runs added for the analysis of the shells (methods run: r²SCAN+rVV10) used 1.7 vCPU-hours.", "Of these, the runs added for the analysis of the band edges (methods run: r²SCAN+rVV10) used 74 vCPU-minutes.", "A calculation may also rest on runs that weren't added for it."]}}